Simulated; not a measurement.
{"series": "Single impacts of Ar at 25 eV on Mo(110), with half a layer of O in threefold hollows (2×1), along the normal", "what_changes": "the aim", "about": "These values are gathered from the members' own records, and the series may have further members that aren't given here. A pair of members is compared in the methods that have both. The methods disagree on it if two put it in opposite orders, each by more than any stated margin, and it's otherwise too close to tell if one is within that margin. Signs are counted likewise. A percentage is null where the mean size is within the margin. Agreement between methods doesn't show that they're right.", "quantities": [{"quantity": "the share of its energy that the projectile takes away, in %", "methods_and_checks": ["Each value is from one trajectory of a neutral atom into a slab at rest, by Born–Oppenheimer dynamics in VASP in the functional that is named. It hasn't been checked against measurements. The periodic cells are small, which can change what leaves and the damage. Such cells were tested against much larger ones with Ar, on a learned potential. Where either cell lost an atom off its top, both lost as many in about 70%. The counts of broken bonds differed by 28% of their mean. Bonds are judged by distance."], "members": [{"member": "a point 0.1 Å from the highest Mo atom", "note": "In r²SCAN: The Ar is reflected, and keeps 8.24 eV (32.9% of its energy). Nothing else leaves within 338 fs. No bond is left broken or new.", "r²SCAN": 32.9}, {"member": "a point 0.1 Å from the highest atom, which is O", "note": "In r²SCAN: The Ar is reflected, and keeps 1.53 eV (6.1% of its energy). Nothing else leaves within 380 fs. Once relaxed, atoms of the slab that have moved by over 1 Å: 2 O (the deepest began 1.1 Å above the host's top). The furthest move is 2.54 Å. Bonds between its remaining atoms that are broken: 3 Mo–O. New ones: 3 Mo–O (2.06 to 2.13 Å).", "r²SCAN": 6.1}, {"member": "a point 0.1 Å from the middle of the widest gap between the top atoms", "note": "In r²SCAN: The Ar is reflected, and keeps 2.63 eV (10.5% of its energy). Nothing else leaves within 371 fs. No bond is left broken or new.", "r²SCAN": 10.5}, {"member": "point 1 of an evenly scattered sequence", "note": "In r²SCAN: The Ar is reflected, and keeps 7.45 eV (29.8% of its energy). Nothing else leaves within 341 fs. No bond is left broken or new.", "r²SCAN": 29.8}, {"member": "point 2 of an evenly scattered sequence", "note": "In r²SCAN: The Ar is reflected, and keeps 4.54 eV (18.2% of its energy). Nothing else leaves within 314 fs. No bond is left broken or new.", "r²SCAN": 18.2}]}, {"quantity": "the projectile's greatest depth beneath the host's highest atom, in Å", "methods_and_checks": ["Each value is from one trajectory of a neutral atom into a slab at rest, by Born–Oppenheimer dynamics in VASP in the functional that is named. It hasn't been checked against measurements."], "members": [{"member": "a point 0.1 Å from the highest Mo atom", "r²SCAN": -1.45}, {"member": "a point 0.1 Å from the highest atom, which is O", "r²SCAN": -1.56}, {"member": "a point 0.1 Å from the middle of the widest gap between the top atoms", "r²SCAN": -0.12}, {"member": "point 1 of an evenly scattered sequence", "r²SCAN": -0.88}, {"member": "point 2 of an evenly scattered sequence", "r²SCAN": -1.48}]}, {"quantity": "the greatest kinetic energy of any of the slab's atoms, in eV", "methods_and_checks": ["Each value is from one trajectory of a neutral atom into a slab at rest, by Born–Oppenheimer dynamics in VASP in the functional that is named. It hasn't been checked against measurements."], "members": [{"member": "a point 0.1 Å from the highest Mo atom", "r²SCAN": 11.76}, {"member": "a point 0.1 Å from the highest atom, which is O", "r²SCAN": 14.13}, {"member": "a point 0.1 Å from the middle of the widest gap between the top atoms", "r²SCAN": 4.79}, {"member": "point 1 of an evenly scattered sequence", "r²SCAN": 7.89}, {"member": "point 2 of an evenly scattered sequence", "r²SCAN": 5.4}]}, {"quantity": "the potential energy at the step with the greatest force on the projectile, in eV", "methods_and_checks": ["Single points in VASP on structures from one r²SCAN trajectory for each member, counted from the slab at rest and the projectile far away. All the methods share those structures, and what an impact leaves is partly chance, so their agreement doesn't make a jump between members a trend. No such energy has been checked against a measurement."], "members": [{"member": "a point 0.1 Å from the highest Mo atom", "r²SCAN": 17.37, "r²SCAN+rVV10": 17.15, "PBEsol": 16.37, "RPBE": 18.05}, {"member": "a point 0.1 Å from the highest atom, which is O", "r²SCAN": 11.5, "r²SCAN+rVV10": 11.29, "PBEsol": 10.69, "RPBE": 12.01}, {"member": "a point 0.1 Å from the middle of the widest gap between the top atoms", "r²SCAN": 14.06, "r²SCAN+rVV10": 13.83, "PBEsol": 12.9, "RPBE": 14.8}, {"member": "point 1 of an evenly scattered sequence", "r²SCAN": 15.11, "r²SCAN+rVV10": 14.88, "PBEsol": 14.09, "RPBE": 15.79}, {"member": "point 2 of an evenly scattered sequence", "r²SCAN": 14.12, "r²SCAN+rVV10": 13.89, "PBEsol": 13.13, "RPBE": 14.93}], "agreement": {"margin": 0.2, "all methods": {"on_each_member's_sign": {"agree": 5, "disagree": 0}, "on_each_pair's_order": {"agree": 9, "disagree": 0, "too_close_to_tell": 1}}, "r²SCAN+rVV10 against r²SCAN": {"on_each_member's_sign": {"agree": 5, "disagree": 0}, "on_each_pair's_order": {"agree": 9, "disagree": 0, "too_close_to_tell": 1}, "mean_difference": -0.224, "mean_absolute_difference_as_percent_of_the_mean_size": 1.6, "mean_absolute_difference_in_changes_between_members_as_percent_of_their_mean_size": 0.4}, "PBEsol against r²SCAN": {"on_each_member's_sign": {"agree": 5, "disagree": 0}, "on_each_pair's_order": {"agree": 9, "disagree": 0, "too_close_to_tell": 1}, "mean_difference": -0.996, "mean_absolute_difference_as_percent_of_the_mean_size": 6.9, "mean_absolute_difference_in_changes_between_members_as_percent_of_their_mean_size": 5.7}, "RPBE against r²SCAN": {"on_each_member's_sign": {"agree": 5, "disagree": 0}, "on_each_pair's_order": {"agree": 9, "disagree": 0, "too_close_to_tell": 1}, "mean_difference": 0.684, "mean_absolute_difference_as_percent_of_the_mean_size": 4.7, "mean_absolute_difference_in_changes_between_members_as_percent_of_their_mean_size": 5.2}}}]}